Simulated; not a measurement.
{"title": "Electromigration barriers: the divacancy in PtAl2", "crystal": {"formula": "PtAl2", "structure": "fluorite", "space group": "Fm-3m (225)", "r²SCAN conventional cell's edges in Å, and its angles": [5.906, 5.906, 5.906, 90.0, 90.0, 90.0]}, "method": "Plane-wave PAW DFT in our DFT code, in a periodic cell of 96 sites, at the perfect crystal's lattice at 0 K, with no spin–orbit coupling or zero-point energy. The learned potential PET-MAD proposed the starting structures, and gives none of the values. Structures and vibrations are r²SCAN's, without spin, with 0.25 eV of Gaussian smearing and k-points about 0.19 Å⁻¹ apart. Energies are single points on an interpolated mesh that is three times as fine, extrapolated from 0.15 eV of smearing to none, each with a search for lower electronic and magnetic states at 0.38 Å⁻¹. PBEsol and RPBE take those structures, scaled to their own volumes of the crystal. The smooth cutoff's middle is 570 eV in r²SCAN and 360 eV in the others. Each energy is corrected to zero pressure, by r²SCAN's stress and bulk modulus.", "lab_check": "This method missed its lab check. The main method differed from the measured values of 12 energies of vacancies' formation and migration by 12% on average; 5 elements' activation energies of self-diffusion by 3% on average; 5 elements' diffusion coefficients at high temperatures by a factor of 6.9 on average (all too low); 7 tracers' activation energies in compounds by 27% on average (5 too high); and 4 tracers' diffusion coefficients in compounds by a factor of 110 on average (all too low). Those are in Al, Co, Cu, Mo, MoSi2, Ni2Si, Ni3Al, NiAl, TiAl and W, and we found no firm value for Ru, Rh or Ir. Only the compounds' tracers were outside our limits. Compounds were taken as exactly stoichiometric, though a slight excess of one element can move their energies by more than these misses.", "our_tests": "In r²SCAN, in five or six crystals of high symmetry, cells of over twice the size moved 24 single defects' formation energies by 2% on average (0.13 eV at most), and 10 vacancies' barriers by 2% (0.08 eV). One of those cells' 9 searches for an interstitial missed its lowest form, by 0.2 eV. Denser k-points moved such energies by under 1% on average, and prefactors by up to threefold. A second search, on another potential, repeated 20 of 20 defects' barriers, and VASP's single points differed on 13 by under 1% on average (0.04 eV at most). A search can still miss a lower form or route. ", "about": "As this defect travels it carries 1 Al atom the other way and 1 Pt atom the other way. A migration barrier is the highest saddle of the lowest route found on which the defect advances without end, over the lowest form that has the same atoms, which needn't lie on that route. How much it carries depends on its number too, so the activation energy adds its formation energy, with atoms taken from or given to the bulk. That is an effective energy at 300 °C, with the chemical potentials that the bulk's single defects set at the exact composition. Rates are from classical harmonic transition-state theory, with the forms in equilibrium with each other, and are poor for barriers under about 0.15 eV. All methods use r²SCAN's vibrations of all the free atoms, in which any mode under 1.0 THz counts as that, but for a saddle's unstable one. Diffusion is that of a walk on the listed hops. A hop with no prefactor of its own takes that of r²SCAN's limiting one, and a form with no vibrations of its own takes the entropy of r²SCAN's lowest. The walk's count of parallel paths can be threefold off. The temperatures stand for a working chip, an accelerated test and the hottest step in making its wiring, at zero pressure. The current's force isn't calculated here. Lengths are in Å, volumes in Å³, charges in e and moments in μB. Bader charges are rough, and are left out where the program found their basins unstable.", "search": {"about": "The potential tried hops of near atoms of either element into an empty site, and of two in a chain where one alone fell back. The defect had to stay within about 5 Å across, with at most three further misplaced atoms or empty sites. It sought no saddle over 7 eV. r²SCAN screened the likely hops by single points, and refined the lowest routes by climbing-image elastic bands.", "on the potential": {"forms": 26, "elastic bands": 111}, "in r²SCAN": {"single points": 16, "relaxations": 3, "elastic bands": 2}}, "effective formation energy of its lowest form, eV": {"r²SCAN": 3.49, "PBEsol": 3.42, "RPBE": 3.1, "spread": "0.39 eV, or 12% of their mean size"}, "binding energy of form 1 against its parts far apart (Al vacancy and Pt vacancy), in eV, positive if bound": {"r²SCAN": 0.37, "PBEsol": 0.35, "RPBE": 0.3}, "supercell": [[-11.8111, 0.0, 0.0], [0.0, 0.0, -11.8111], [0.0, -11.8111, 0.0]], "perfect crystal, in r²SCAN": {"Al": {"mean Bader charge": 2.01, "mean Bader volume": 6.7}, "Pt": {"mean Bader charge": -4.03, "mean Bader volume": 38.2}}, "forms, with energies over each method's lowest": [{"form": 1, "energy, eV": {"r²SCAN": 0.0, "PBEsol": 0.0, "RPBE": 0.0}, "in r²SCAN": {"parts": [{"part": "Al vacancy", "neighbours": {"Pt": "3 at 2.55", "Al": "3 at 2.93, 3 at 2.97"}, "neighbours in the perfect cell": {"Pt": "4 at 2.56", "Al": "6 at 2.95"}, "neighbours' mean Bader charges": {"Pt": -3.57, "Al": 1.84}}, {"part": "Pt vacancy", "neighbours": {"Al": "4 at 2.55, 3 at 2.61"}, "neighbours in the perfect cell": {"Al": "8 at 2.56"}, "neighbours' mean Bader charges": {"Al": 1.7}}], "the parts' distances from each other": [2.56], "structure": {"elements, in order": "Al63Pt31", "positions": [[-7.3789, -4.4259, -4.4261], [-4.4414, -7.3859, -7.3862], [-1.4478, -4.451, -4.4513], [-1.4569, -4.4336, -7.4013], [-10.3487, -1.4621, -4.4447], [-10.3389, -1.4885, -7.3862], [-7.404, -10.3065, -4.4512], [-1.4566, -7.4013, -4.4334], [-10.3493, -4.4446, -1.4617], [-10.3137, -4.4341, -4.4342], [-7.3982, -1.4747, -1.4745], [-10.3389, -7.386, -1.4883], [-7.4036, -4.4509, -10.3067], [-7.3867, -4.4341, -7.3608], [-4.4275, -1.4746, -4.4454], [-4.4257, -1.4728, -7.3886], [-1.476, -10.3344, -4.4268], [-1.4764, -10.3346, -7.3864], [-10.3373, -7.3844, -4.4481], [-7.387, -7.3605, -4.4339], [-4.4273, -4.4451, -1.4749], [-4.4239, -4.4316, -4.4318], [-1.4626, -1.4771, -1.4774], [-1.4644, -1.4724, -4.4388], [-10.3361, -10.3298, -1.4803], [-10.3541, -10.3151, -4.4331], [-7.3973, -7.3959, -1.4625], [-4.4256, -7.3885, -1.4733], [-1.4759, -4.4271, -10.3344], [-1.464, -4.4389, -1.4726], [-10.3362, -1.4804, -10.3299], [-10.341, -1.4731, -1.4729], [-7.3795, -10.3343, -10.3345], [-1.4749, -7.3882, -10.3324], [-10.3374, -4.4488, -7.3851], [-10.3543, -4.4337, -10.315], [-7.3981, -1.4616, -7.3965], [-7.3861, -10.3151, -7.4016], [-4.415, -7.3963, -4.4445], [-7.3849, -1.4714, -4.432], [-4.4297, -10.3203, -1.4768], [-4.4254, -10.3223, -4.4392], [-1.4715, -7.3831, -1.48], [-7.3844, -4.4316, -1.4712], [-4.4298, -1.477, -10.3205], [-4.4274, -1.4748, -1.4747], [-1.475, -10.3333, -10.3336], [-1.4799, -10.3383, -1.4789], [-10.2943, -7.342, -10.3457], [-7.3857, -7.4015, -10.3156], [-4.4151, -4.4445, -7.3961], [-4.4256, -4.4385, -10.3225], [-1.4716, -1.48, -7.3833], [-1.48, -1.4786, -10.3383], [-10.2935, -10.3465, -7.3404], [-10.3402, -10.3338, -10.3356], [-7.4006, -7.3846, -7.3846], [-7.3914, -10.3226, -1.4725], [-4.4327, -7.3834, -10.33], [-7.3919, -1.4721, -10.3223], [-4.4329, -10.3298, -7.3832], [-4.4315, -10.338, -10.3383], [-1.4887, -7.3402, -7.341], [-5.9002, -8.8627, -8.8626], [-2.9206, -5.9373, -8.8609], [-0.0046, -2.9475, -8.8625], [-2.9199, -8.8603, -5.9376], [0.0097, -5.9098, -5.9097], [-0.0044, -8.8625, -2.9474], [-8.8615, -5.9096, -8.8494], [-5.9163, -2.9629, -8.85], [-2.9292, 0.0239, -8.8567], [-8.8621, -8.8487, -5.9094], [-5.9026, -5.9053, -5.9051], [-2.9391, -2.9676, -5.9125], [-0.002, 0.0326, -5.9376], [-5.9162, -8.8503, -2.9633], [-2.9391, -5.9123, -2.9679], [0.0082, -2.963, -2.9633], [-2.9289, -8.8562, 0.0235], [-0.0024, -5.9379, 0.0328], [-8.8911, 0.0335, -8.8611], [-8.8584, -2.9503, -5.9057], [-5.9208, 0.0135, -5.9124], [-8.8582, -5.905, -2.9496], [-5.9024, -2.9493, -2.9497], [-2.9555, -0.0021, -2.9554], [-8.8899, -8.8605, 0.0322], [-5.9202, -5.9124, 0.0134], [-2.9549, -2.9554, -0.0022], [0.0017, 0.0231, 0.0232], [-8.865, 0.0137, -2.9675], [-8.8651, -2.9678, 0.0138], [-5.9078, -0.0024, -0.0022]]}}}, {"form": 2, "energy, eV": {"r²SCAN": 1.16, "PBEsol": 0.86, "RPBE": 1.02}, "in r²SCAN": {"parts": ["Pt vacancy", "Pt vacancy", "Pt on Al's site"], "the parts' distances from each other, from an antisite's lattice site": [4.18, 2.56, 2.56]}}], "hops, with energies likewise": [{"hop": 1, "from form": 1, "to form": 1, "moves": ["Al goes 2.98 Å along about ⟨001⟩, from Al's site to Al's site"], "saddle, eV": {"r²SCAN": 0.62, "PBEsol": 0.51, "RPBE": 0.48}}, {"hop": 2, "from form": 1, "to form": 2, "moves": ["Pt goes 2.38 Å, from Pt's site to Al's site"], "saddle, eV": {"r²SCAN": 1.21, "PBEsol": 0.96, "RPBE": 1.1}, "r²SCAN Vineyard prefactor from form 1, THz": 64.0}], "directions": {"in any direction": {"the hops in one period of r²SCAN's route, each in some orientation and sense": [2, 2, 1, 1], "limiting hop": {"r²SCAN": 2, "PBEsol": 2, "RPBE": 2}, "migration barrier, eV": {"r²SCAN": 1.21, "PBEsol": 0.96, "RPBE": 1.1, "spread": "0.25 eV, or 23% of their mean size"}, "activation energy, with its formation, eV": {"r²SCAN": 4.71, "PBEsol": 4.39, "RPBE": 4.2, "spread": "0.51 eV, or 12% of their mean size"}, "r²SCAN migration volume": -7.6, "r²SCAN barrier in the fixed cell, with the structures' own k-points and smearing, eV": {"our DFT code": 1.22, "VASP's single points on our DFT code's structures": 1.16}, "rates": {"r²SCAN unstable mode, i THz": 1.0, "r²SCAN Vineyard prefactor from form 1, in the fixed cell, THz": 64.0, "prefactor with thermal expansion, as used, THz": 7.0, "log10 of the passages over one such saddle each way, per second, over the number of defects in the lowest form": {"100 °C": {"r²SCAN": -3.6, "PBEsol": -0.2, "RPBE": -2.0, "spread": 3.4}, "300 °C": {"r²SCAN": 2.2, "PBEsol": 4.4, "RPBE": 3.2, "spread": 2.2}, "400 °C": {"r²SCAN": 3.7, "PBEsol": 5.6, "RPBE": 4.6, "spread": 1.9}}}, "log10 of the defect's own diffusion coefficient at 300 °C, in cm²/s": {"r²SCAN": -13.2, "PBEsol": -11.0, "RPBE": -12.2}, "limiting saddle, in r²SCAN": {"moving atoms": [{"element": "Pt", "off the straight line": 0.14, "neighbours": {"Al": "1 at 2.42, 2 at 2.55, 2 at 3.10", "Pt": "2 at 2.84"}, "Bader charge": -1.85, "Bader volume": 31.9}], "structure": {"elements, in order": "Al63Pt31", "positions": [[-7.3905, -4.4415, -4.4415], [-4.4354, -7.3833, -7.3833], [-1.5146, -4.3714, -4.3714], [-1.4871, -4.4209, -7.4223], [-10.3439, -1.4499, -4.4496], [-10.3435, -1.4733, -7.3813], [-7.3918, -10.3151, -4.4567], [-1.4872, -7.4224, -4.4208], [-10.3439, -4.4497, -1.4498], [-10.3012, -4.3916, -4.3916], [-7.3936, -1.4776, -1.4776], [-10.3435, -7.3813, -1.4732], [-7.3918, -4.4567, -10.315], [-7.3805, -4.4332, -7.3831], [-4.4143, -1.4903, -4.4411], [-4.4149, -1.4853, -7.3848], [-1.4602, -10.3217, -4.4447], [-1.4999, -10.3639, -7.3826], [-10.3865, -7.3572, -4.5662], [-7.3805, -7.3831, -4.4332], [-4.4143, -4.4411, -1.4903], [-4.44, -4.4363, -4.4362], [-1.4706, -1.4809, -1.4808], [-1.4485, -1.4462, -4.4506], [-10.3431, -10.318, -1.4811], [-10.3274, -10.3239, -4.4432], [-7.4095, -7.3854, -1.469], [-4.4149, -7.3848, -1.4852], [-1.4601, -4.4447, -10.3217], [-1.4485, -4.4507, -1.4461], [-10.3431, -1.4812, -10.318], [-10.3446, -1.4749, -1.4748], [-7.3976, -10.3267, -10.3267], [-1.4999, -7.3827, -10.3639], [-10.3865, -4.5663, -7.3572], [-10.3274, -4.4433, -10.3238], [-7.4094, -1.469, -7.3854], [-7.3802, -10.3326, -7.3711], [-4.4228, -7.3965, -4.4495], [-7.4093, -1.4924, -4.4587], [-4.4303, -10.3356, -1.4778], [-4.4098, -10.3047, -4.4628], [-1.4617, -7.3874, -1.4744], [-7.4093, -4.4587, -1.4924], [-4.4303, -1.4778, -10.3355], [-4.4207, -1.4793, -1.4793], [-1.4933, -10.3571, -10.3571], [-1.4593, -10.3241, -1.5022], [-10.4155, -7.4117, -10.1368], [-7.3802, -7.3711, -10.3326], [-4.4228, -4.4495, -7.3965], [-4.4098, -4.4629, -10.3046], [-1.4617, -1.4745, -7.3873], [-1.4593, -1.5023, -10.3241], [-10.4156, -10.1367, -7.4118], [-10.3645, -10.3398, -10.3397], [-7.3969, -7.3763, -7.3763], [-7.4179, -10.2954, -1.453], [-4.4308, -7.3782, -10.3271], [-7.4179, -1.453, -10.2953], [-4.4309, -10.3271, -7.3782], [-4.4463, -10.3336, -10.3336], [-1.3015, -7.4026, -7.4024], [-5.9169, -8.8583, -8.8583], [-2.8808, -5.9707, -8.8112], [0.0207, -2.9851, -8.8227], [-2.8808, -8.8112, -5.9706], [1.0737, -7.0717, -7.0716], [0.0207, -8.8228, -2.985], [-8.8488, -5.927, -8.852], [-5.9133, -2.9521, -8.8577], [-2.936, 0.0171, -8.8654], [-8.8488, -8.8521, -5.927], [-5.9051, -5.9065, -5.9064], [-2.9121, -2.9888, -5.9174], [0.0145, 0.0453, -5.9512], [-5.9133, -8.8577, -2.952], [-2.9121, -5.9174, -2.9888], [0.0111, -2.9697, -2.9696], [-2.936, -8.8654, 0.0172], [0.0145, -5.9512, 0.0453], [-8.9235, 0.0745, -8.8247], [-8.9127, -3.0018, -5.937], [-5.902, -0.0092, -5.9071], [-8.9127, -5.9371, -3.0018], [-5.9208, -2.9577, -2.9576], [-2.9459, 0.0143, -2.9724], [-8.9235, -8.8248, 0.0745], [-5.902, -5.9071, -0.0091], [-2.9459, -2.9724, 0.0144], [-0.0024, 0.0136, 0.0136], [-8.8585, 0.0165, -2.959], [-8.8585, -2.959, 0.0166], [-5.9287, 0.0013, 0.0014]]}}}}, "for reference, copper's vacancy, calculated alike": {"migration barrier, eV": {"r²SCAN": 0.81, "PBEsol": 0.82, "RPBE": 0.69}, "activation energy, with its formation, eV": {"r²SCAN": 1.96, "PBEsol": 2.07, "RPBE": 1.68}}, "run_times": ["r²SCAN relaxation of the crystal, and its stresses in each functional, in our DFT code (3 atoms): 39 s on 16 vCPUs (AMD EPYC).", "r²SCAN relaxation in our DFT code, 4 runs (94 to 96 atoms): 10 to 14 s each on one H200.", "r²SCAN single point, with a search for lower electronic states, in our DFT code, 5 runs (94 to 96 atoms): 14 to 18 s each on one H200.", "PBEsol single point, with a search for lower electronic states, in our DFT code, 5 runs (94 to 96 atoms): 10 to 11 s each on one H200.", "RPBE single point, with a search for lower electronic states, in our DFT code, 5 runs (94 to 96 atoms): 10 to 13 s each on one H200.", "r²SCAN vibrations in our DFT code, 4 runs (94 to 96 atoms): 13 to 560 s each on one H200.", "search for forms and paths on a learned potential (94 atoms): 622 s on 16 vCPUs (AMD EPYC).", "r²SCAN single points on proposed structures in our DFT code, 3 runs (94 atoms): 17 to 19 s each on one H200.", "r²SCAN climbing-image elastic band in our DFT code, 2 runs (94 atoms): 30 to 31 s each on one H200."]}